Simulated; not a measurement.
{"formula": "Mn6AlSi", "space_group": "P4/mmm", "property": "plasma frequency and Fermi velocity", "method": {"name": "r²SCAN", "program": "The DFT code and BoltzTraP2 26.3.1", "known_error": "In our tests on 28 metals, its plasma frequencies missed the measured ones by 13% in the median and were mostly too high, most of all in the magnets Fe and FeSn, at 1.7 and 2.6 times the measured."}, "notes": ["BoltzTraP2 interpolated the bands from 824 irreducible k-points. The sums over the Fermi surface are at 300 K, without spin–orbit coupling, averaged over magnetic domains. The plasma frequency is Drude's, unscreened. All electrons are taken to have one mean free path λ, which isn't calculated. Correlations that make electrons heavier are left out.", "These are the figures of the magnetic order that is given, and can change much with that order.", "The remaining notes are on the crystal's structure and ground state.", "r²SCAN can give a metal moments that are too large, or that the real one lacks, and can choose the wrong order.", "r²SCAN's large moments on Mn made several metals' volumes over 5% too large in our tests."], "caution": "The crystal's structure or ground state is in some doubt; see the notes after the results.", "values": {"plasma_frequency_eV": 3.46, "rms_fermi_velocity_1e5_m_per_s": 3.67, "resistivity_times_mean_free_path_1e-16_ohm_m2": 15.7, "lowest_plasma_frequency_eV": 1.78, "highest_plasma_frequency_eV": 4.05, "resistivity_times_mean_free_path_along_best_axis_1e-16_ohm_m2": 11.6, "resistivity_times_mean_free_path_along_worst_axis_1e-16_ohm_m2": 55.8, "spin_polarisation_of_current_percent": 2}, "structure": {"cell": {"a": 3.698, "c": 7.65}, "sites": [["Mn", "1a", 0, 0, 0], ["Mn", "1b", 0, 0, 0.5], ["Mn", "4i", 0, 0.5, 0.2557], ["Al", "1c", 0.5, 0.5, 0], ["Si", "1d", 0.5, 0.5, 0.5]], "relaxed_in": "r²SCAN", "starting_structure": "a guess, made by putting other elements into another crystal's structure, and relaxing or resizing it with learned potentials"}, "ground_state": {"method": "r²SCAN", "program": "dft", "energy_above_hull_meV_per_atom": 48, "magnetic_order": "ferrimagnetic", "kind_of_order_is_decided_in_this_method": false}, "notes_on_the_results": {"notes": ["The plasma frequency is 4.05 eV in the ab plane and 1.78 along c, with a root mean square of 3.46.", "The resistivity times λ is 11.6 × 10⁻¹⁶ Ω m² in the ab plane and 55.8 along c, with a harmonic mean of 15.7.", "The mean plasma frequency is 2.47 eV for the majority spin and 2.42 eV for the minority spin, which add in squares. In these sums the two spins have 0.19 and 0.26 states per eV and atom, with root-mean-square velocities of 4.00 and 3.39 × 10⁵ m/s. With one relaxation time, the current's spin polarisation is 2%, in favour of the majority spin.", "The remaining notes are on the crystal's structure and ground state.", "The magnetic order is undecided, since the lowest states are too close to rank with confidence.", "In its magnetic order, a distortion shifts atoms by up to 0.02 Å, which is averaged out in the structure that is given."]}, "run_times": {"this_property": ["r²SCAN single point with band energies, 6 runs (8 atoms, 784 k-points, spin-polarised): from 14 s (bands at 339 k-points) to 24 s (bands at 412 k-points) on 16 vCPUs (AMD EPYC), summing to 1.8 min.", "BoltzTraP2, band interpolation and Boltzmann transport, 3 runs (8 atoms, 13 bands): from 6 s (125 irreducible k-points) to 8 s (824 irreducible k-points) on 4 vCPUs (Intel Xeon), summing to 21 s.", "Together these used 29 vCPU-minutes."]}}